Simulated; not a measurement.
{"series": "Single impacts of Ar on bare monoclinic HfO₂(-111), along the normal, aimed at a point 0.1 Å from the highest atom, which is O", "what_changes": "the impact's energy", "about": "These values are gathered from the members' own records, and the series may have further members that aren't given here. A pair of members is compared in the methods that have both. The methods disagree on it if two put it in opposite orders, each by more than any stated margin, and it's otherwise too close to tell if one is within that margin. Signs are counted likewise. A percentage is null where the mean size is within the margin. Agreement between methods doesn't show that they're right.", "quantities": [{"quantity": "the share of its energy that the projectile takes away, in %", "methods_and_checks": ["Each value is from one trajectory of a neutral atom into a slab at rest, by Born–Oppenheimer dynamics in VASP in the functional that is named. It hasn't been checked against measurements. The periodic cells are small, which can change what leaves and the damage. Such cells were tested against much larger ones with Ar, on a learned potential. Where either cell lost an atom off its top, both lost as many in about 70%. The counts of broken bonds differed by 28% of their mean. Bonds are judged by distance."], "members": [{"member": "15 eV", "note": "In r²SCAN: The Ar is reflected, and keeps 1.26 eV (8.4% of its energy). Nothing else leaves within 229 fs. Once relaxed, atoms of the slab that have moved by over 1 Å: 3 O (the deepest began 4.6 Å beneath the host's top), of which 1 took a like atom's place. The furthest move is 2.36 Å. Bonds between its remaining atoms that are broken: 2 Hf–O. New ones: 4 Hf–O (2.15 to 2.34 Å).", "r²SCAN": 8.4}, {"member": "25 eV", "note": "In r²SCAN: The Ar is reflected, and keeps 0.46 eV (1.9% of its energy). Nothing else leaves within 311 fs. Once relaxed, atoms of the slab that have moved by over 1 Å: 3 O (the deepest began 4.6 Å beneath the host's top), of which 1 took a like atom's place. The furthest move is 2.36 Å. Bonds between its remaining atoms that are broken: 2 Hf–O. New ones: 4 Hf–O (2.15 to 2.34 Å).", "r²SCAN": 1.9}, {"member": "35 eV", "note": "In r²SCAN: The Ar is reflected, and keeps 0.66 eV (1.9% of its energy). Nothing else leaves within 295 fs. Once relaxed, atoms of the slab that have moved by over 1 Å: 3 O (the deepest began 2.5 Å beneath the host's top), of which 2 took a like atom's place. The furthest move is 2.77 Å. Bonds between its remaining atoms that are broken: 3 Hf–O. New ones: 4 Hf–O (2.05 to 2.50 Å).", "r²SCAN": 1.9}, {"member": "50 eV", "note": "In r²SCAN: The Ar is reflected, and keeps 1.39 eV (2.8% of its energy). Nothing else leaves within 302 fs. Once relaxed, atoms of the slab that have moved by over 1 Å: 3 O (the deepest began 2.5 Å beneath the host's top), of which 2 took a like atom's place. The furthest move is 2.80 Å. Bonds between its remaining atoms that are broken: 3 Hf–O. New ones: 4 Hf–O (2.06 to 2.51 Å).", "r²SCAN": 2.8}, {"member": "75 eV", "note": "In r²SCAN: The Ar is reflected, and keeps 2.64 eV (3.5% of its energy). Knocked off the top: O. Once relaxed, atoms of the slab that have moved by over 1 Å: 2 O (the deepest began 2.5 Å beneath the host's top), of which 2 took a like atom's place. The furthest move is 5.51 Å. Bonds between its remaining atoms that are broken: 3 Hf–O. New ones: 5 Hf–O (2.05 to 2.23 Å). Its own record lists a doubt.", "r²SCAN": 3.5}]}, {"quantity": "the projectile's greatest depth beneath the host's highest atom, in Å", "methods_and_checks": ["Each value is from one trajectory of a neutral atom into a slab at rest, by Born–Oppenheimer dynamics in VASP in the functional that is named. It hasn't been checked against measurements."], "members": [{"member": "15 eV", "r²SCAN": -0.97}, {"member": "25 eV", "r²SCAN": -0.59}, {"member": "35 eV", "r²SCAN": -0.23}, {"member": "50 eV", "r²SCAN": 0.05}, {"member": "75 eV", "note": "Its own record lists a doubt.", "r²SCAN": 0.26}]}, {"quantity": "the greatest kinetic energy of any of the slab's atoms, in eV", "methods_and_checks": ["Each value is from one trajectory of a neutral atom into a slab at rest, by Born–Oppenheimer dynamics in VASP in the functional that is named. It hasn't been checked against measurements."], "members": [{"member": "15 eV", "r²SCAN": 3.62}, {"member": "25 eV", "r²SCAN": 7.93}, {"member": "35 eV", "r²SCAN": 12.77}, {"member": "50 eV", "r²SCAN": 20.25}, {"member": "75 eV", "note": "Its own record lists a doubt.", "r²SCAN": 37.42}]}, {"quantity": "the potential energy at the step with the greatest force on the projectile, in eV", "methods_and_checks": ["Single points in VASP on structures from one r²SCAN trajectory for each member, counted from the slab at rest and the projectile far away. All the methods share those structures, and what an impact leaves is partly chance, so their agreement doesn't make a jump between members a trend. No such energy has been checked against a measurement."], "members": [{"member": "15 eV", "r²SCAN": 6.6, "r²SCAN+rVV10": 6.47, "PBEsol": 6.18, "RPBE": 6.99}, {"member": "25 eV", "r²SCAN": 10.02, "r²SCAN+rVV10": 9.88, "PBEsol": 9.41, "RPBE": 10.36}, {"member": "35 eV", "r²SCAN": 14.86, "r²SCAN+rVV10": 14.71, "PBEsol": 14.09, "RPBE": 15.28}, {"member": "50 eV", "r²SCAN": 23.24, "r²SCAN+rVV10": 23.03, "PBEsol": 22.05, "RPBE": 23.82}, {"member": "75 eV", "note": "Its own record lists a doubt.", "r²SCAN": 28.2, "r²SCAN+rVV10": 28.0, "PBEsol": 26.97, "RPBE": 28.78}], "agreement": {"margin": 0.2, "all methods": {"on_each_member's_sign": {"agree": 5, "disagree": 0}, "on_each_pair's_order": {"agree": 10, "disagree": 0}}, "r²SCAN+rVV10 against r²SCAN": {"on_each_member's_sign": {"agree": 5, "disagree": 0}, "on_each_pair's_order": {"agree": 10, "disagree": 0}, "mean_difference": -0.166, "mean_absolute_difference_as_percent_of_the_mean_size": 1.0, "mean_absolute_difference_in_changes_between_members_as_percent_of_their_mean_size": 0.4}, "PBEsol against r²SCAN": {"on_each_member's_sign": {"agree": 5, "disagree": 0}, "on_each_pair's_order": {"agree": 10, "disagree": 0}, "mean_difference": -0.844, "mean_absolute_difference_as_percent_of_the_mean_size": 5.1, "mean_absolute_difference_in_changes_between_members_as_percent_of_their_mean_size": 3.9}, "RPBE against r²SCAN": {"on_each_member's_sign": {"agree": 5, "disagree": 0}, "on_each_pair's_order": {"agree": 10, "disagree": 0}, "mean_difference": 0.462, "mean_absolute_difference_as_percent_of_the_mean_size": 2.8, "mean_absolute_difference_in_changes_between_members_as_percent_of_their_mean_size": 1.2}}}, {"quantity": "the lasting energy of the relaxed slab and of all that left it, in eV", "methods_and_checks": ["Single points in VASP on structures from one r²SCAN trajectory for each member, counted from the slab at rest and the projectile far away. All the methods share those structures, and what an impact leaves is partly chance, so their agreement doesn't make a jump between members a trend. No such energy has been checked against a measurement. The periodic cells are small, which can change what leaves and the damage. Such cells were tested against much larger ones with Ar, on a learned potential. Where either cell lost an atom off its top, both lost as many in about 70%. The counts of broken bonds differed by 28% of their mean. Bonds are judged by distance."], "members": [{"member": "15 eV", "r²SCAN": 1.97, "r²SCAN+rVV10": 1.79, "PBEsol": 1.74, "RPBE": 2.44}, {"member": "25 eV", "r²SCAN": 1.97, "r²SCAN+rVV10": 1.79, "PBEsol": 1.74, "RPBE": 2.46}, {"member": "35 eV", "r²SCAN": 1.44, "r²SCAN+rVV10": 1.45, "PBEsol": 1.3, "RPBE": 1.19}, {"member": "50 eV", "r²SCAN": 1.41, "r²SCAN+rVV10": 1.42, "PBEsol": 1.24, "RPBE": 1.19}, {"member": "75 eV", "note": "Its own record lists a doubt.", "r²SCAN": 9.51, "r²SCAN+rVV10": 9.57, "PBEsol": 9.85, "RPBE": 9.11}], "agreement": {"margin": 0.3, "all methods": {"on_each_member's_sign": {"agree": 5, "disagree": 0}, "on_each_pair's_order": {"agree": 8, "disagree": 0, "too_close_to_tell": 2}}, "r²SCAN+rVV10 against r²SCAN": {"on_each_member's_sign": {"agree": 5, "disagree": 0}, "on_each_pair's_order": {"agree": 8, "disagree": 0, "too_close_to_tell": 2}, "mean_difference": -0.056, "mean_absolute_difference_as_percent_of_the_mean_size": 2.7, "mean_absolute_difference_in_changes_between_members_as_percent_of_their_mean_size": 4.0}, "PBEsol against r²SCAN": {"on_each_member's_sign": {"agree": 5, "disagree": 0}, "on_each_pair's_order": {"agree": 8, "disagree": 0, "too_close_to_tell": 2}, "mean_difference": -0.086, "mean_absolute_difference_as_percent_of_the_mean_size": 6.8, "mean_absolute_difference_in_changes_between_members_as_percent_of_their_mean_size": 7.4}, "RPBE against r²SCAN": {"on_each_member's_sign": {"agree": 5, "disagree": 0}, "on_each_pair's_order": {"agree": 8, "disagree": 0, "too_close_to_tell": 2}, "mean_difference": 0.018, "mean_absolute_difference_as_percent_of_the_mean_size": 11.2, "mean_absolute_difference_in_changes_between_members_as_percent_of_their_mean_size": 14.9}}}]}